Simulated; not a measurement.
{"property": "local vibrational modes of a defect", "host": "θ-Al₂O₃", "formula": "Al2O3", "defect": "an interstitial H", "symbol": "H_i", "charge": "-1", "space_group_of_the_host": "C2/m", "series": ["Local modes of an interstitial atom in θ-Al₂O₃", "Local modes of H_i in θ-Al₂O₃, by charge", "Local modes of H_i(-1) across hosts"], "method": "Every value is calculated by DFT, and not measured, in the plane-wave PAW program VASP 6.6.1, and is in the meta-GGA r²SCAN unless it's under another method's name. The cell has 100 sites, on the lattice of r²SCAN in our DFT code, with one mean-value k-point, a cutoff of 500 eV and the PAW files Al, H_GW and O_GW_new. Its charge has a uniform background, and its forces no correction for that. Each run began with a rough one in PBEsol, from neutral atoms, whose mismatch in charge can set off a BRMIX warning there. The form and spin that it starts from were the lowest at this charge in HSE06, in a search of many sites, shapes and spins in our DFT code, on an earlier build, in which this charge is stable for some Fermi levels. That leaves out states whose carrier spreads into the host's bands. Such a search misses a lower form in about 4% of cases. r²SCAN relaxed that start, and moved the light atom (H#1) by ±0.02 Å along three axes. The other force constants began as the perfect supercell's in r²SCAN, with guessed springs for new bonds. Those that a local mode needs were then calculated, by further moves along it, until at least 95% of it lay along calculated moves. That analysis is by our own code. To compare methods, the screened hybrid HSE06 and the GGAs PBEsol and RPBE were each set to relax the defect in that cell, and to move it there along the highest of those modes, up to three (only the highest of a degenerate set), allowing for a small change in their shape. All keep that one lattice. Each method's own would change its values. There is no dispersion term, spin–orbit coupling, temperature or zero-point expansion of the lattice.", "lab_check": "For modes of H, r²SCAN passed a check against 43 measured lines, mostly stretches, in Si, Ge, III–V and II–VI compounds and oxides. Taking the anharmonic fundamental where one is given, it was 3.3% off on average and 12% at worst, and its changes between defects in one host were 15% off, with the right sign in all 61 that were over 3%. Ten of those stretches have only a harmonic value, which was 5% too high on average. With the same anharmonic shifts, HSE06 was about 4% off (mostly too high), PBEsol 6% (mostly too low) and RPBE 3%. Over both H and heavier atoms, 45 isotope shifts were 4.6% off. Most of the measured lines were read in abstracts, reviews and tables, and no mode in a gap of the host's bands was among them.", "known_error": "In 95 defects in oxides, nitrides and other crystals with wide gaps, a cell of about twice this size changed local modes by 0.5% on average and 2.6% at most, but for one that relaxed otherwise. A 2×2×2 k-mesh changed those of about 120 defects by 0.2% on average and 3% at most. Harder PAW files at 950 eV changed 115 defects' modes by 0.5% on average and 7% at most. Moving every atom changed three defects' by at most 0.2%. A mode near a band's edge can count as local in one cell and not in another, and one can be missed if it's weakly localised, above all in a gap, or if it lies mostly on a displaced neighbour. Under 1,000 cm⁻¹ HSE06's values, which come from its forces, are now and then rough. ", "definitions": "A local mode here lies outside the perfect crystal's phonon bands (over 1% above their top, or in a gap and 2.5% clear of them), and has at least 30% of its kinetic energy on the light atoms and their neighbours. The defect's other atoms may have modes of their own, which are given apart, and only where they were calculated and lie over 2% above the bands. The point group is that of the atoms within about 3 Å of the defect, to 0.05 Å. Modes that it makes degenerate are given as one, at their mean, since the cell's shape and its k-points can split them, and can lower the point group too. Wavenumbers are harmonic unless they're called anharmonic, and are for each element's commonest isotope. Whether a mode shows in infrared absorption or Raman scattering isn't calculated. A light atom's force constants and own wavenumbers are with every other atom held, along its three principal axes, and aren't lines of a spectrum. Its quartiles are those of the wavenumbers among which its kinetic energy along that axis is shared once all atoms move. Inside the host's bands these are rough, since they rest mostly on the perfect crystal's force constants, and are no sharp lines. A small v is a vacancy.", "structure_in_r²SCAN": {"shape": "One H lies between the sites, with 2 Al at 1.61 Å.", "point_group": "Cs", "atoms_Å": {"H#1": "0.000 0.000 0.000", "Al#2": "0.929 -1.291 0.271", "Al#3": "0.929 1.292 0.270"}, "largest_force_left_eV/Å": 0.006}, "electrons_in_r²SCAN": {"net_spin_μB": 0, "least_gap_within_one_spin_at_the_k_point_eV": 4.87, "energies_of_other_net_spins_above_it_unrelaxed_eV": {"2 μB": 5.55}}, "top_of_the_host's_phonon_bands_in_r²SCAN": "955 cm⁻¹, from the force constants of a perfect cell of 190 sites. Those lack the long-range field of the longest longitudinal optical waves, which may lie higher, or in a gap. Without that field a gap among the optical bands can also close, and a mode in it then isn't listed.", "local_modes": [{"r²SCAN_wavenumber_cm⁻¹": 2064, "degeneracy": 1, "lies": "116% above the host's phonon bands", "motion": "H#1 moves to and fro between Al#2 and Al#3, lengthening one distance as it shortens the other: an asymmetric stretch.", "shares_of_its_kinetic_energy": {"H#1": 0.98}, "moves_for_a_longest_of_1": {"H#1": "0.00 1.00 0.00"}, "changes_of_bonds_with_those_moves": {"H#1–Al#2": 0.82, "H#1–Al#3": -0.81}, "isotopes_in_r²SCAN": [{"change": "D in place of H at H#1", "wavenumber_cm⁻¹": 1477, "shift_cm⁻¹": -586.6, "ratio_of_H's_to_D's": 1.397}], "by_method_cm⁻¹": {"r²SCAN": 2064, "HSE06": 2032, "PBEsol": 1978, "RPBE": 2036}, "methods'_range_as_%_of_their_mean": 4.2}, {"r²SCAN_wavenumber_cm⁻¹": 1808, "degeneracy": 1, "lies": "89% above the host's phonon bands", "shares_of_its_kinetic_energy": {"H#1": 0.97}, "moves_for_a_longest_of_1": {"H#1": "-0.98 0.00 -0.20"}, "changes_of_bonds_with_those_moves": {"H#1–Al#2": 0.61, "H#1–Al#3": 0.62}, "isotopes_in_r²SCAN": [{"change": "D in place of H at H#1", "wavenumber_cm⁻¹": 1298, "shift_cm⁻¹": -510.4, "ratio_of_H's_to_D's": 1.393}], "by_method_cm⁻¹": {"r²SCAN": 1808, "HSE06": 1788, "PBEsol": 1732, "RPBE": 1774}, "methods'_range_as_%_of_their_mean": 4.3}, {"r²SCAN_wavenumber_cm⁻¹": 1246, "degeneracy": 1, "lies": "30% above the host's phonon bands", "motion": "H#1 moves across its bonds to Al#2 and Al#3: a bend, or wag.", "shares_of_its_kinetic_energy": {"H#1": 0.92}, "moves_for_a_longest_of_1": {"H#1": "0.20 0.00 -0.98"}, "isotopes_in_r²SCAN": [{"change": "D in place of H at H#1", "no_value": "It then mixes with other modes, or no longer counts as local."}], "by_method_cm⁻¹": {"r²SCAN": 1246, "HSE06": 1227, "PBEsol": 1164, "RPBE": 1195}, "methods'_range_as_%_of_their_mean": 6.7}], "light_atoms_in_r²SCAN": [{"atom": "H#1", "neighbours_Å": {"Al#2": 1.613, "Al#3": 1.614}, "angle_between_them_°": 106, "principal_axes": [{"axis": "0.00 1.00 0.00", "force_constant_eV/Å²": 15.5, "own_wavenumber_cm⁻¹": 2042, "quartiles_cm⁻¹": [2060, 2060, 2060]}, {"axis": "0.98 0.00 0.20", "force_constant_eV/Å²": 11.8, "own_wavenumber_cm⁻¹": 1787, "quartiles_cm⁻¹": [1810, 1810, 1810]}, {"axis": "0.20 0.00 -0.98", "force_constant_eV/Å²": 5.41, "own_wavenumber_cm⁻¹": 1208, "quartiles_cm⁻¹": [1250, 1250, 1250]}], "harmonic_zero_point_energy_saved_by_D_meV": 90}], "bonds_by_method_Å": {"mean from H#1 to Al#2 and Al#3": {"r²SCAN": 1.613, "HSE06": 1.619, "PBEsol": 1.631, "RPBE": 1.617}}, "host_crystal": {"primitive_cell_Å": ["0.0000 2.9100 0.0000", "-1.3533 0.0000 5.4554", "5.9045 -1.4550 -0.0128"], "supercell_matrices": {"100 sites": [[-2, 1, 1], [-3, -1, -1], [0, -2, 0]]}}, "run_times": ["r²SCAN relaxation, force constants and local modes, in VASP, in the small cell (101 atoms): 1,177 s on 16 vCPUs (AMD EPYC).", "HSE06 relaxation and displacements, in VASP, in the small cell (101 atoms): 1,320 s on 32 vCPUs (AMD EPYC).", "PBEsol relaxation and displacements, in VASP, in the small cell (101 atoms): 430 s on 16 vCPUs (Intel Xeon).", "RPBE relaxation and displacements, in VASP, in the small cell (101 atoms): 421 s on 16 vCPUs (AMD EPYC).", "r²SCAN single point at another spin, in VASP, in the small cell (101 atoms): 158 s on 16 vCPUs (AMD EPYC)."]}